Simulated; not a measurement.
{"title": "Electromigration barriers: the Pt antisite with a vacancy in Pt2Si", "crystal": {"formula": "Pt2Si", "structure": "space group I4/mmm", "space group": "I4/mmm (139)", "r²SCAN conventional cell's edges in Å, and its angles": [3.944, 3.944, 5.959, 90.0, 90.0, 90.0]}, "method": "Plane-wave PAW DFT in our DFT code, in a periodic cell of 96 sites, at the perfect crystal's lattice at 0 K, with no spin–orbit coupling or zero-point energy. The learned potential PET-MAD proposed the starting structures, and gives none of the values. Structures and vibrations are r²SCAN's, without spin, with 0.25 eV of Gaussian smearing and k-points about 0.20 Å⁻¹ apart. Energies are single points on an interpolated mesh that is three times as fine, extrapolated from 0.15 eV of smearing to none, each with a search for lower electronic and magnetic states at 0.40 Å⁻¹. PBEsol and RPBE take those structures, scaled to their own volumes of the crystal. The smooth cutoff's middle is 570 eV in r²SCAN and 360 eV in the others. Each energy is corrected to zero pressure, by r²SCAN's stress and bulk modulus. The vibrations of form 2 were run separately, in 20 minutes on an H100, and aren't among its listed runs.", "lab_check": "This method missed its lab check. The main method differed from the measured values of 12 energies of vacancies' formation and migration by 12% on average; 5 elements' activation energies of self-diffusion by 3% on average; 5 elements' diffusion coefficients at high temperatures by a factor of 6.9 on average (all too low); 7 tracers' activation energies in compounds by 27% on average (5 too high); and 4 tracers' diffusion coefficients in compounds by a factor of 110 on average (all too low). Those are in Al, Co, Cu, Mo, MoSi2, Ni2Si, Ni3Al, NiAl, TiAl and W, and we found no firm value for Ru, Rh or Ir. Only the compounds' tracers were outside our limits. Compounds were taken as exactly stoichiometric, though a slight excess of one element can move their energies by more than these misses.", "our_tests": "In r²SCAN, in five or six crystals of high symmetry, cells of over twice the size moved 24 single defects' formation energies by 2% on average (0.13 eV at most), and 10 vacancies' barriers by 2% (0.08 eV). One of those cells' 9 searches for an interstitial missed its lowest form, by 0.2 eV. Denser k-points moved such energies by under 1% on average, and prefactors by up to threefold. A second search, on another potential, repeated 20 of 20 defects' barriers, and VASP's single points differed on 13 by under 1% on average (0.04 eV at most). A search can still miss a lower form or route. ", "about": "As this defect travels it carries 1 Pt atom with it and 2 Si atoms the other way. A migration barrier is the highest saddle of the lowest route found on which the defect advances without end, over the lowest form that has the same atoms, which needn't lie on that route. How much it carries depends on its number too, so the activation energy adds its formation energy, with atoms taken from or given to the bulk. That is an effective energy at 300 °C, with the chemical potentials that the bulk's single defects set at the exact composition. Rates are from classical harmonic transition-state theory, with the forms in equilibrium with each other, and are poor for barriers under about 0.15 eV. All methods use r²SCAN's vibrations of all the free atoms, in which any mode under 1.0 THz counts as that, but for a saddle's unstable one. Diffusion is that of a walk on the listed hops. A hop with no prefactor of its own takes that of r²SCAN's limiting one, and a form with no vibrations of its own takes the entropy of r²SCAN's lowest. The walk's count of parallel paths can be threefold off. The temperatures stand for a working chip, an accelerated test and the hottest step in making its wiring, at zero pressure. The current's force isn't calculated here. Lengths are in Å, volumes in Å³, charges in e and moments in μB. Bader charges are rough, and are left out where the program found their basins unstable.", "search": {"about": "The potential tried hops of near atoms of either element into an empty site, and of two in a chain where one alone fell back. The defect had to stay within about 5 Å across, with at most three further misplaced atoms or empty sites. It sought no saddle over 7 eV. r²SCAN screened the likely hops by single points, and refined the lowest routes by climbing-image elastic bands.", "on the potential": {"forms": 129, "elastic bands": 534}, "in r²SCAN": {"single points": 43, "relaxations": 8, "elastic bands": 9}}, "effective formation energy of its lowest form, eV": {"r²SCAN": 4.18, "PBEsol": 4.26, "RPBE": 3.79, "spread": "0.47 eV, or 12% of their mean size"}, "binding energy of form 1 against its parts far apart (Si vacancy and Pt on Si's site), in eV, positive if bound": {"r²SCAN": -0.15, "PBEsol": -0.15, "RPBE": -0.15}, "supercell": [[0.0, 0.0, -11.9184], [-7.8876, 7.8876, 5.9592], [7.8876, 7.8876, -5.9592]], "perfect crystal, in r²SCAN": {"Si": {"mean Bader charge": 1.6, "mean Bader volume": 7.7}, "Pt": {"mean Bader charge": -0.8, "mean Bader volume": 19.3}}, "forms, with energies over each method's lowest": [{"form": 1, "energy, eV": {"r²SCAN": 0.0, "PBEsol": 0.0, "RPBE": 0.0}, "in r²SCAN": {"parts": [{"part": "Si vacancy", "neighbours": {"Pt": "4 at 2.40, 4 at 2.42"}, "neighbours in the perfect cell": {"Pt": "8 at 2.47"}, "neighbours' mean Bader charges": {"Pt": -0.7}}, {"part": "Pt on Si's site", "neighbours": {"Pt": "8 at 2.61"}, "Bader charge": -0.12, "Bader volume": 16.6}], "the parts' distances from each other, from an antisite's lattice site": [5.58], "structure": {"elements, in order": "Si30Pt65", "positions": [[1.8599, 1.9336, -8.9392], [3.9515, 3.9361, -11.9188], [5.954, 6.0277, -14.8984], [-3.9963, 3.9963, -5.8485], [-1.986, 5.7797, -8.9392], [-1.9569, 1.9569, -2.98], [0.0238, 3.9634, -5.9062], [1.9445, 5.8944, -8.9391], [3.9242, 7.8638, -11.8654], [0.0479, -0.0478, 0.011], [2.0135, 1.956, -2.98], [3.9516, 3.9361, -5.9596], [5.9316, 5.8741, -8.9392], [-7.8398, 7.8398, -0.0119], [-3.9649, 7.8731, -5.906], [-1.9922, 9.8373, -8.9392], [-3.9962, 3.9963, -0.1114], [-2.0154, 5.9577, -2.98], [-0.0096, 7.8973, -5.9596], [1.93, 9.9031, -8.9391], [0.0238, 3.9635, -0.0537], [1.9932, 5.9432, -2.9799], [3.9242, 7.8639, -6.0129], [-5.8913, 5.8913, 2.9792], [-3.9648, 7.8731, -0.0539], [-1.9496, 9.8799, -2.9799], [0.0145, 11.8525, -6.0131], [-0.0096, 7.8973, -0.0003], [2.108, 9.8737, -2.9799], [0.0145, 11.8524, 0.0532], [-1.9902, 3.9795, -7.2267], [0.0194, 1.9768, -7.2827], [0.0228, 1.957, -4.4233], [-5.904, 7.8722, 1.4864], [1.9711, 3.9391, -7.4461], [-3.9538, 9.8671, -1.5198], [3.9406, 5.9012, -10.4131], [-1.9556, 11.8262, -4.4925], [5.9108, 7.8683, -13.2419], [0.0306, 13.805, -7.4917], [-3.9885, 5.9364, -4.4102], [-1.9678, 3.9542, -4.3963], [-1.9874, 7.8574, -7.4527], [-0.0073, 5.9137, -7.4366], [-1.9677, 3.9542, -1.5636], [0.0229, 1.957, -1.5367], [0.002, 5.9316, -4.4477], [1.9864, 3.9469, -4.4539], [1.956, 7.8857, -7.4714], [3.9407, 5.9013, -7.4652], [3.9334, 9.8554, -10.3555], [5.9306, 7.8648, -10.3825], [0.0193, 1.9768, -10.5957], [-5.9175, 7.8571, -4.4274], [1.9864, 3.947, -1.5061], [-3.9386, 9.8432, -7.4266], [3.9486, 5.9166, -4.4729], [-1.9794, 11.8415, 1.5192], [5.9306, 7.8648, -7.4959], [0.0154, 13.7917, -1.4872], [-5.9174, 7.8571, -1.5325], [-3.9885, 5.9365, -1.5497], [-3.9538, 9.867, -4.44], [-1.9664, 7.9123, -4.4638], [-1.9794, 11.8414, -7.4791], [-0.0247, 9.854, -7.4554], [-3.951, 5.9162, 1.4626], [-1.9902, 3.9795, 1.2668], [-1.9664, 7.9123, -1.4962], [0.002, 5.9316, -1.5123], [0.0303, 9.875, -4.4664], [1.974, 7.8949, -4.4825], [1.9512, 11.8761, -7.5089], [3.9335, 9.8554, -7.5228], [-0.0072, 5.9136, -10.4418], [1.9711, 3.9391, -10.4322], [1.974, 7.8949, -1.4774], [3.9485, 5.9166, -13.4053], [3.9081, 9.8779, -4.6924], [5.9108, 7.8684, -4.6364], [-5.904, 7.8723, 4.472], [-3.951, 5.9162, -7.4225], [-3.9385, 9.8432, 1.4667], [-1.9873, 7.8572, 1.4929], [-1.9556, 11.8262, -1.4674], [0.0303, 9.875, -1.4935], [0.0154, 13.7917, -4.4728], [1.9714, 11.8387, -4.4966], [-0.0247, 9.854, -10.4229], [1.956, 7.8857, -10.4068], [1.9714, 11.8387, -1.4633], [3.9082, 9.8778, -13.1859], [0.0306, 13.8051, -10.3867], [1.9511, 11.8761, -10.3694], [-2.0093, 2.0094, -8.9391]]}}}, {"form": 2, "energy, eV": {"r²SCAN": 0.02, "PBEsol": 0.0, "RPBE": 0.02}, "in r²SCAN": {"parts": ["Si vacancy", "Pt on Si's site"], "the parts' distances from each other, from an antisite's lattice site": [4.08], "its vibrations' entropy over form 1's, with thermal expansion, in k": 0.1, "its share of these defects at 300 °C": 0.62}}, {"form": 3, "energy, eV": {"r²SCAN": 0.24, "PBEsol": 0.26, "RPBE": 0.2}, "in r²SCAN": {"parts": ["Si vacancy", "Pt on Si's site"], "the parts' distances from each other, from an antisite's lattice site": [3.94]}}, {"form": 4, "energy, eV": {"r²SCAN": 1.17, "PBEsol": 1.07, "RPBE": 0.99}, "in r²SCAN": {"parts": ["Si vacancy", "Si vacancy", {"part": "Pt interstitial", "neighbours": {"Si": "1 at 2.51, 1 at 2.82, 1 at 2.98, 1 at 3.04, 1 at 3.18", "Pt": "1 at 2.57, 2 at 2.61, 1 at 2.63, 1 at 2.67, 1 at 2.70, 1 at 2.73, 1 at 2.76"}}], "the parts' distances from each other": [4.08, 2.58, 4.7]}}, {"form": 5, "energy, eV": {"r²SCAN": 1.22, "PBEsol": 1.04, "RPBE": 1.05}, "in r²SCAN": {"parts": ["Si vacancy", "Si vacancy", {"part": "Pt interstitial", "neighbours": {"Si": "2 at 2.50, 2 at 2.91", "Pt": "2 at 2.60, 2 at 2.62, 2 at 2.69, 1 at 2.71, 1 at 2.78"}}], "the parts' distances from each other": [3.94, 2.89, 4.66]}}, {"form": 6, "energy, eV": {"r²SCAN": 2.35, "PBEsol": 2.24, "RPBE": 2.02}, "in r²SCAN": {"parts": ["Si vacancy", "Si vacancy", "Si vacancy", {"part": "Si interstitial", "neighbours": {"Pt": "1 at 2.26, 1 at 2.31, 2 at 2.50, 2 at 2.59, 1 at 2.80"}}, {"part": "Pt interstitial", "neighbours": {"Pt": "1 at 2.57, 3 at 2.63, 2 at 2.67, 1 at 2.77, 1 at 2.81", "Si": "1 at 2.80, 2 at 2.95, 1 at 3.09, 1 at 3.20"}}], "dumbbell": "Si and Pt share Pt's site, 2.80 Å apart along about ⟨010⟩. Pt and Si share Pt's site, 2.80 Å apart along about ⟨010⟩.", "the parts' distances from each other": [3.94, 4.08, 2.29, 2.56, 4.08, 2.29, 2.56, 2.99, 4.63, 2.8]}}], "hops, with energies likewise": [{"hop": 1, "from form": 3, "to form": 3, "moves": ["Pt goes 2.5 Å along about ⟨201⟩, from Pt's site to Si's site", "Pt goes 2.5 Å along about ⟨20-1⟩, from Si's site to Pt's site"], "saddle, eV": {"r²SCAN": 1.58, "PBEsol": 1.53, "RPBE": 1.4}}, {"hop": 2, "from form": 3, "to form": 5, "moves": ["Pt goes 2.11 Å, from Si's site to Pt's site", "Pt goes 2.07 Å along about ⟨201⟩, from Pt's site to off the sites"], "saddle, eV": {"r²SCAN": 1.62, "PBEsol": 1.64, "RPBE": 1.39}}, {"hop": 3, "from form": 2, "to form": 4, "moves": ["Pt goes 2.05 Å along about ⟨201⟩, from Si's site to Pt's site", "Pt goes 2.04 Å along about ⟨201⟩, from Pt's site to off the sites"], "saddle, eV": {"r²SCAN": 1.64, "PBEsol": 1.61, "RPBE": 1.43}}, {"hop": 4, "from form": 2, "to form": 2, "moves": ["Pt goes 2.19 Å along about ⟨02-1⟩, from Pt's site to Si's site", "Pt goes 2.19 Å along about ⟨201⟩, from Si's site to Pt's site"], "saddle, eV": {"r²SCAN": 1.7, "PBEsol": 1.57, "RPBE": 1.5}}, {"hop": 5, "from form": 4, "to form": 6, "moves": ["Si goes 2.15 Å, from Si's site to off the sites"], "saddle, eV": {"r²SCAN": 2.45, "PBEsol": 2.4, "RPBE": 2.13}, "r²SCAN Vineyard prefactor from form 1, THz": 180.0}, {"hop": 6, "from form": 4, "to form": 5, "moves": ["Si goes 3.98 Å along about ⟨11-1⟩, from Si's site to Si's site", "Pt swings aside and back"], "saddle, eV": {"r²SCAN": 2.68, "PBEsol": 2.69, "RPBE": 2.33}, "r²SCAN Vineyard prefactor from form 1, THz": 31.0}], "directions": {"in the basal plane": {"the hops in one period of r²SCAN's route, each in some orientation and sense": [5, 5, 3, 4, 3, 5, 5, 3, 4, 3], "limiting hop": {"r²SCAN": 5, "PBEsol": 5, "RPBE": 5}, "migration barrier, eV": {"r²SCAN": 2.45, "PBEsol": 2.4, "RPBE": 2.13, "spread": "0.32 eV, or 14% of their mean size"}, "activation energy, with its formation, eV": {"r²SCAN": 6.63, "PBEsol": 6.66, "RPBE": 5.91, "spread": "0.74 eV, or 12% of their mean size"}, "r²SCAN migration volume": 3.6, "rates": {"r²SCAN unstable mode, i THz": 3.3, "r²SCAN Vineyard prefactor from form 1, in the fixed cell, THz": 180.0, "prefactor with thermal expansion, as used, THz": 900.0, "log10 of the passages over one such saddle each way, per second, over the number of defects in the lowest form": {"100 °C": {"r²SCAN": -18.1, "PBEsol": -17.4, "RPBE": -13.8, "spread": 4.3}, "300 °C": {"r²SCAN": -6.6, "PBEsol": -6.1, "RPBE": -3.8, "spread": 2.8}, "400 °C": {"r²SCAN": -3.4, "PBEsol": -3.0, "RPBE": -1.0, "spread": 2.4}}}, "log10 of the defect's own diffusion coefficient at 300 °C, in cm²/s": {"r²SCAN": -22.7, "PBEsol": -22.3, "RPBE": -19.8}, "limiting saddle, in r²SCAN": {"moving atoms": [{"element": "Si", "off the straight line": 0.05, "neighbours": {"Pt": "1 at 2.23, 1 at 2.28, 1 at 2.37, 1 at 2.46, 1 at 2.47"}, "Bader charge": 1.71, "Bader volume": 8.8}], "structure": {"elements, in order": "Si30Pt65", "positions": [[-0.0119, -0.0495, -5.8326], [3.9037, 3.9205, -11.8928], [5.8846, 6.0315, -14.887], [-3.9225, 3.9002, -5.9572], [-1.9421, 5.8827, -8.8782], [-2.018, 2.0131, -2.9801], [-0.3698, 2.8492, -8.807], [1.9442, 5.8908, -8.9192], [3.8522, 7.8977, -11.902], [0.0034, -0.0919, -0.1108], [1.9973, 2.0125, -3.0153], [3.8728, 3.9106, -6.0056], [5.8793, 5.8762, -8.9328], [-5.8897, 6.021, -2.9642], [-3.9256, 7.9201, -5.9585], [-1.9726, 9.8885, -8.9379], [-3.933, 3.9186, 0.029], [-1.9658, 5.8845, -3.0445], [-0.0037, 7.8697, -5.947], [1.9556, 9.8872, -8.9318], [0.0164, 4.0663, -0.0789], [1.9615, 5.865, -3.0733], [3.9076, 7.9152, -5.9652], [-5.8712, 5.8821, 2.9886], [-3.8696, 7.8901, 0.0129], [-2.0465, 9.8614, -2.9835], [-0.0083, 11.817, -5.9479], [-0.0044, 7.9059, -0.0268], [2.0523, 9.8605, -2.9785], [-0.0083, 11.8257, 0.0092], [-1.8917, 3.9489, -7.3573], [0.2288, 2.103, -6.7878], [-0.0262, 1.9586, -4.2654], [-5.8822, 7.8616, 1.555], [1.9632, 3.9557, -7.5146], [-3.9834, 9.8459, -1.5151], [3.9042, 5.9029, -10.4245], [-1.9942, 11.8256, -4.4684], [5.849, 7.833, -13.1649], [-0.0028, 13.7896, -7.3951], [-3.9362, 5.9085, -4.4895], [-1.9417, 3.9325, -4.5075], [-1.9769, 7.9033, -7.4375], [0.0114, 5.9229, -7.4092], [-1.9711, 3.9521, -1.4944], [0.0009, 1.9738, -1.5842], [-0.0072, 5.8803, -4.5304], [1.8997, 3.9128, -4.5776], [1.9676, 7.907, -7.4475], [3.9304, 5.9218, -7.4523], [3.9248, 9.8557, -10.4199], [5.8701, 7.8635, -10.3404], [0.0339, 2.0007, -10.8798], [-5.8972, 7.871, -4.6135], [1.9681, 3.9493, -1.5301], [-3.9512, 9.8741, -7.4638], [3.9183, 5.8955, -4.5127], [-1.9968, 11.8507, 1.4879], [5.8941, 7.883, -7.5073], [0.0, 13.7641, -1.5278], [-5.8467, 7.8436, -1.2936], [-3.9074, 5.895, -1.4858], [-4.0054, 9.8671, -4.4466], [-1.9792, 7.8959, -4.4722], [-1.9979, 11.852, -7.4505], [-0.0089, 9.8721, -7.4353], [-3.8994, 5.8918, 1.5072], [-1.925, 3.9385, 1.5259], [-1.9612, 7.879, -1.5267], [0.0028, 5.9364, -1.5672], [-0.0023, 9.8622, -4.4513], [1.9709, 7.8946, -4.4769], [1.9814, 11.8487, -7.4436], [3.9385, 9.8761, -7.4498], [-0.0035, 5.9541, -10.4291], [1.9378, 3.9393, -10.4222], [1.9596, 7.8816, -1.5371], [3.8967, 5.8981, -13.4154], [4.0017, 9.865, -4.4441], [5.8892, 7.8556, -4.6436], [-5.8941, 7.8803, 4.4074], [-3.9226, 5.9002, -7.4195], [-3.9365, 9.861, 1.4748], [-1.9582, 7.8913, 1.5168], [-1.9941, 11.8216, -1.4816], [-0.002, 9.8705, -1.5187], [-0.0009, 13.7755, -4.4251], [1.9841, 11.8249, -4.4595], [-0.0081, 9.8743, -10.4281], [1.945, 7.8961, -10.4088], [1.9869, 11.8205, -1.4793], [3.9929, 9.8549, -13.4071], [-0.0041, 13.7969, -10.4216], [1.9772, 11.8498, -10.4172], [-0.0355, 0.4125, -8.8346]]}}}, "along c": {"the hops in one period of r²SCAN's route, each in some orientation and sense": [6, 2, 1, 2, 6, 3, 4, 3], "limiting hop": {"r²SCAN": 6, "PBEsol": 6, "RPBE": 6}, "migration barrier, eV": {"r²SCAN": 2.68, "PBEsol": 2.69, "RPBE": 2.33, "spread": "0.36 eV, or 14% of their mean size"}, "activation energy, with its formation, eV": {"r²SCAN": 6.86, "PBEsol": 6.95, "RPBE": 6.12, "spread": "0.84 eV, or 13% of their mean size"}, "r²SCAN migration volume": 7.4, "rates": {"r²SCAN unstable mode, i THz": 1.8, "r²SCAN Vineyard prefactor from form 1, in the fixed cell, THz": 31.0, "prefactor with thermal expansion, as used, THz": 760.0, "log10 of the passages over one such saddle each way, per second, over the number of defects in the lowest form": {"100 °C": {"r²SCAN": -21.3, "PBEsol": -21.5, "RPBE": -16.6, "spread": 4.9}, "300 °C": {"r²SCAN": -8.6, "PBEsol": -8.8, "RPBE": -5.6, "spread": 3.2}, "400 °C": {"r²SCAN": -5.1, "PBEsol": -5.3, "RPBE": -2.6, "spread": 2.7}}}, "log10 of the defect's own diffusion coefficient at 300 °C, in cm²/s": {"r²SCAN": -24.1, "PBEsol": -24.3, "RPBE": -21.0}, "limiting saddle, in r²SCAN": {"moving atoms": [{"element": "Si", "off the straight line": 0.59, "neighbours": {"Pt": "1 at 2.24, 1 at 2.30, 1 at 2.31, 1 at 2.36, 1 at 2.46"}, "Bader charge": 1.95, "Bader volume": 8.2}, {"element": "Pt", "off the straight line": 1.17, "neighbours": {"Si": "1 at 2.31", "Pt": "1 at 2.51, 1 at 2.54, 1 at 2.57, 1 at 2.82, 1 at 2.84, 1 at 2.89"}, "Bader charge": -0.47, "Bader volume": 19.6}], "structure": {"elements, in order": "Si30Pt65", "positions": [[1.4831, 1.9888, -7.7967], [3.8962, 3.8887, -11.8812], [5.887, 5.9244, -14.8445], [-3.9627, 3.9336, -5.9712], [-1.9692, 5.8941, -8.934], [-1.9921, 1.9607, -3.0323], [-1.9527, 1.9356, -8.8947], [1.9631, 5.9385, -9.0016], [3.8677, 7.8611, -11.8755], [0.018, -0.0475, -0.0649], [2.0051, 1.9617, -3.0129], [4.0055, 3.9523, -5.9404], [5.9644, 5.929, -9.0083], [-5.9131, 5.9513, -2.9621], [-3.9566, 7.8798, -5.9461], [-1.9666, 9.8535, -8.9152], [-3.9195, 3.9019, -0.0079], [-1.9476, 5.8347, -3.0676], [-0.0007, 7.8054, -5.9761], [1.9542, 9.8651, -8.9327], [0.0287, 3.9916, -0.0578], [1.9528, 5.8624, -3.0513], [3.9564, 7.8831, -5.9847], [-5.9402, 5.8916, 2.9336], [-3.8491, 7.8563, 0.0534], [-2.0129, 9.8352, -3.0235], [-0.0056, 11.8519, -5.956], [-0.0229, 7.8743, -0.0357], [1.9562, 9.833, -3.0071], [-0.0136, 11.8196, -0.0094], [-2.1003, 3.9337, -7.552], [0.0429, 3.1687, -6.4278], [0.0061, 1.8526, -4.2951], [-5.8931, 7.8572, 1.55], [2.1672, 4.1568, -7.4766], [-3.965, 9.8299, -1.4906], [3.9277, 5.8921, -10.44], [-1.9808, 11.8217, -4.4852], [5.7678, 7.7761, -13.2462], [-0.0308, 13.8054, -7.3926], [-3.9542, 5.8926, -4.4794], [-1.963, 3.8819, -4.5503], [-1.9849, 7.8639, -7.4357], [-0.0086, 5.8653, -7.4721], [-1.9407, 3.8973, -1.5255], [0.0201, 1.9568, -1.5454], [0.0052, 5.8322, -4.5439], [1.9794, 3.9, -4.5075], [1.9768, 7.8715, -7.4613], [4.055, 5.9905, -7.4987], [3.9056, 9.8473, -10.4506], [5.9124, 7.8675, -10.428], [0.0032, 2.0008, -10.7376], [-5.9252, 7.8744, -4.5431], [1.9622, 3.9109, -1.525], [-3.9534, 9.8374, -7.4444], [3.9538, 5.9065, -4.4735], [-1.9589, 11.8329, 1.5178], [5.9585, 7.9111, -7.4933], [-0.0017, 13.7746, -1.5253], [-5.8179, 7.6775, -1.2145], [-3.8615, 5.8301, -1.4964], [-3.9832, 9.8308, -4.4457], [-1.9729, 7.8489, -4.4901], [-2.0003, 11.8095, -7.42], [-0.0052, 9.8422, -7.4267], [-3.9187, 5.8748, 1.4869], [-1.9598, 3.905, 1.4698], [-1.9725, 7.8574, -1.5409], [-0.006, 5.8972, -1.5551], [-0.0116, 9.8354, -4.5015], [1.972, 7.8627, -4.5005], [1.9745, 11.8272, -7.4504], [3.9501, 9.8477, -7.4727], [-0.0128, 5.8925, -10.4496], [1.9605, 3.8993, -10.4181], [1.9412, 7.8528, -1.5245], [3.8614, 5.8459, -13.3869], [3.9579, 9.8325, -4.4618], [5.9105, 7.8652, -4.5381], [-5.9159, 7.8743, 4.4352], [-3.996, 5.9225, -7.4683], [-3.9052, 9.8451, 1.4866], [-1.9421, 7.8694, 1.5175], [-1.9736, 11.8113, -1.5294], [-0.0194, 9.8419, -1.528], [0.0112, 13.834, -4.5166], [1.9784, 11.8054, -4.4963], [-0.0101, 9.8572, -10.4294], [1.9292, 7.8863, -10.4351], [1.9528, 11.8098, -1.5113], [3.8979, 9.8217, -13.4189], [-0.0134, 13.7917, -10.4194], [1.952, 11.8356, -10.423], [-0.0032, 0.5335, -8.6172]]}}}}, "for reference, copper's vacancy, calculated alike": {"migration barrier, eV": {"r²SCAN": 0.81, "PBEsol": 0.82, "RPBE": 0.69}, "activation energy, with its formation, eV": {"r²SCAN": 1.96, "PBEsol": 2.07, "RPBE": 1.68}}, "doubts": ["Some of these results are doubtful; see the notes after them."], "notes_on_the_results": {"doubts": ["The potential's search left paths untried or unsettled that might be lower."]}, "run_times": ["r²SCAN relaxation of the crystal, and its stresses in each functional, in our DFT code (3 atoms): 110 s on 16 vCPUs (AMD EPYC).", "r²SCAN relaxation in our DFT code (96 atoms): 26 s on 16 vCPUs (AMD EPYC).", "r²SCAN single point, with a search for lower electronic states, in our DFT code (96 atoms): 532 s on 16 vCPUs (AMD EPYC).", "PBEsol single point, with a search for lower electronic states, in our DFT code (96 atoms): 194 s on 16 vCPUs (AMD EPYC).", "RPBE single point, with a search for lower electronic states, in our DFT code (96 atoms): 178 s on 16 vCPUs (AMD EPYC).", "r²SCAN vibrations in our DFT code, 5 runs (95 to 96 atoms): 18 to 1,991 s each on one H200.", "search for forms and paths on a learned potential (95 atoms): 8,001 s on 16 vCPUs (AMD EPYC).", "r²SCAN single points on proposed structures in our DFT code, 8 runs (95 atoms): 10 to 27 s each on one H200.", "r²SCAN relaxation in our DFT code, 8 runs (95 atoms): 10 to 18 s each on one H200.", "r²SCAN climbing-image elastic band in our DFT code, 9 runs (95 atoms): 35 to 70 s each on one H200.", "r²SCAN single point, with a search for lower electronic states, in our DFT code, 12 runs (95 atoms): 21 to 31 s each on one H200.", "PBEsol single point, with a search for lower electronic states, in our DFT code, 12 runs (95 atoms): 13 to 22 s each on one H200.", "RPBE single point, with a search for lower electronic states, in our DFT code, 12 runs (95 atoms): 14 to 31 s each on one H200."]}